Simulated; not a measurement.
{"series": "Local modes of N_Se–Nb_W in bulk 2H-WSe₂, by charge", "what_changes": "the charge", "about": "These values are gathered from the members' own records, and the series may have further members that aren't given here. A pair of members is compared in the methods that have both. The methods disagree on it if two put it in opposite orders, each by more than any stated margin, and it's otherwise too close to tell if one is within that margin. Signs are counted likewise. A percentage is null where the mean size is within the margin. Agreement between methods doesn't show that they're right.", "quantities": [{"quantity": "the harmonic wavenumber of the highest local vibrational mode of the defect's light atoms and their neighbours, in cm⁻¹", "methods_and_checks": ["Plane-wave PAW DFT in VASP, by finite displacements, in cells of 64 to 224 sites. Each method relaxes the defect itself, on one fixed lattice. A mode counts as local only outside the host's phonon bands, so a defect with none may still vibrate faster than one whose mode lies in a gap between them. Another method's value is for the mode that is highest in r²SCAN, though it may not be that method's own highest. It's r²SCAN's value times their ratio, which may be from a smaller cell or fewer k-points. A small v is a vacancy. For modes of heavier atoms, r²SCAN passed a check against 45 measured lines in semiconductors, with none in an oxide. It found no mode for one. Its harmonic values of the rest were 2.0% off on average and 9% at worst, and its changes between defects in one host were 8% off, with the right sign in 269 of the 270 that were over 3%. HSE06 was about 2% off, and PBEsol and RPBE 3 to 4% too low."], "members": [{"member": "-1", "note": "In r²SCAN it lies 90% above the host's phonon bands. The light atom with the largest share is N (95%), which is nearest to W at 1.99 Å and W at 1.99 Å.", "r²SCAN": 596.0, "HSE06": 602.0, "PBEsol": 586.0, "RPBE": 575.0}, {"member": "0", "note": "In r²SCAN it lies 95% above the host's phonon bands. The light atom with the largest share is N (95%), which is nearest to W at 1.98 Å and W at 1.99 Å.", "r²SCAN": 610.0, "HSE06": 620.0, "PBEsol": 603.0, "RPBE": 593.0}], "agreement": {"margin": 10.0, "all methods": {"on_each_member's_sign": {"agree": 2, "disagree": 0}, "on_each_pair's_order": {"agree": 1, "disagree": 0}}, "HSE06 against r²SCAN": {"on_each_member's_sign": {"agree": 2, "disagree": 0}, "on_each_pair's_order": {"agree": 1, "disagree": 0}, "mean_difference": 8.0, "mean_absolute_difference_as_percent_of_the_mean_size": 1.3, "mean_absolute_difference_in_changes_between_members_as_percent_of_their_mean_size": 28.6}, "PBEsol against r²SCAN": {"on_each_member's_sign": {"agree": 2, "disagree": 0}, "on_each_pair's_order": {"agree": 1, "disagree": 0}, "mean_difference": -8.5, "mean_absolute_difference_as_percent_of_the_mean_size": 1.4, "mean_absolute_difference_in_changes_between_members_as_percent_of_their_mean_size": 21.4}, "RPBE against r²SCAN": {"on_each_member's_sign": {"agree": 2, "disagree": 0}, "on_each_pair's_order": {"agree": 1, "disagree": 0}, "mean_difference": -19.0, "mean_absolute_difference_as_percent_of_the_mean_size": 3.2, "mean_absolute_difference_in_changes_between_members_as_percent_of_their_mean_size": 28.6}}}]}